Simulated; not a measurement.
{"film": "amorphous In–Hf–Zn oxide (In:Hf:Zn = 3:1:2)", "defect": "an oxygen vacancy", "series": "Oxygen vacancies in amorphous In–Hf–Zn oxide (In:Hf:Zn = 3:1:2), from site to site", "method": "Plane-wave PAW DFT in our DFT code, at the one k-point (¼, ¼, ¼) and at the film's own fixed lattice. r²SCAN found the structures, with the middle of a smooth cutoff at 330 eV in the searches and then at 540 eV. HSE06, DD-PBE0 and HISS are single points at those structures, at 510 eV. DD-PBE0 has 1/ε∞ = 0.251 of exact exchange, by the film's calculated ε∞, and HISS is a double range-separated hybrid. An even number of electrons was relaxed without spin, and then tested for a lower magnetic state in r²SCAN, but in the hybrids only at saddles with a narrow gap. \"HSE06, relaxed\" is no single point, but has each structure converged again in HSE06. At each charge DFT relaxed starting structures about the site, and for a full shell that stayed there a learned potential proposed more. The lowest form at the site was taken, which needn't be the lowest in the cell. Where hops were searched, it then settled, step by step, into any lower minimum that it reaches with its electrons kept, either over less than 0.2 eV or, if that minimum is no hop away, by a way no higher than its lowest hop. Values are for the settled form unless they say otherwise. A vacancy lies at that O site of the perfect film which is left over when all O are matched to those by the least movement, so it can move while trapped electrons stay on some of the same metals. An ionised one often settles at another site, and its main level then includes that move. Annealing, which wasn't done, would let an ionised one find lower sites and the glass close up further about it, and so raise its levels. Where no other start held two electrons, some moved metals or an O by 1 to 3 Å to make room for them, and how fast such a form arises is unknown. A hop moves an O or H by over 1.5 Å to another site, or changes what an H is bonded to. It keeps any trapped electrons at every minimum and saddle on its way, and in r²SCAN has a barrier back of at least 0.15 eV. Its barrier is r²SCAN's highest saddle over the start, with no zero-point energy or correction for images. Where it has several, those within 0.1 eV of that one were tested too, and some lower ones, as where its prefactor is large. Its rate adds the waiting time over any of them that lengthens the wait by a quarter or more in some method. An untested one may still be the slowest. A rate is along that one way, and counts no time in any minimum but the start. A hop's end may fall further. A single hop may be undone, so these aren't the activation energies of diffusion. Climbing-image nudged elastic bands (NEBs) ran towards the likeliest neighbouring minima. A saddle was sought at each hump, and any that converged was relaxed down both sides, until saddles, or NEBs with no hump, joined the two ends, or a few rounds had run. The lowest hops found are given, with each sort of end in turn. Rates are from harmonic transition-state theory with quantum modes and no thermal expansion, times Skodje and Truhlar's tunnelling factor for a parabolic barrier. A prefactor is one saddle's rate divided by exp(−barrier/kT), so it includes the zero-point energy, which the barrier leaves out. Every method's rate has r²SCAN's prefactor, in which any other mode within 15 cm⁻¹ of zero counts as 15. The modes are the whole cell's, at the lower cutoff. Structures and charges are r²SCAN's. A metal counts as bonded to O and to H within 2.65 and 2.45 Å for In, 2.75 and 2.45 Å for Hf and 2.5 and 2.25 Å for Zn. A bond to O is broken or made if it passes that by 0.15 Å on both sides. Coordinates are in Å from the O, the vacant site, the H or the middle of two H.", "film's_making": "The film is modelled by 6 cubic and periodic cells of 145 atoms, with no surface and no hydrogen of their own. They're fully oxidised (In at +3, Hf at +4, Zn at +2), so no cation dopes them, and they have no carriers. A learned potential cooled each from a melt, at 30 K/ps from 1,900 to 700 K, at no pressure. Its cations began mixed at random, and cells so small can't show whether they would separate. 1 more of this film's cells was dropped for beginning to crystallise. r²SCAN relaxed the cells to zero pressure, though a cube keeps a shear stress, mostly of 1 to 2 GPa, and aged them: it put a vacancy (neutral, and +2) or a proton at each O, or a hydride beside each metal atom, relaxed, undid that and relaxed again, and kept forms that were over 0.04 eV lower with no O–O or metal–metal bond. A wider search can still find lower ones. A sputtered or ALD film isn't made so, and its structure may differ.", "known_errors": "A random sample of defects was repeated, across some tens of amorphous oxides of In or Sn with various other cations. At the same structures, 55 r²SCAN barriers differed in VASP by 0.04 eV (root mean square; 5% of their mean). Against the RPA at the same structures, 227 barriers differed by 14% of their mean in r²SCAN, 8% in HSE06, 7% in DD-PBE0 and 18% in HISS (root mean squares). On average r²SCAN's were 7% lower, and HISS's 7% higher. The following tests are of the same methods in amorphous In–Ga–Zn oxides, and not in this film. At 34 sites r²SCAN's search was repeated with twice the effort and another seed. Of their 50 lowest barriers, 37 stayed within 0.05 eV. The rest moved by a median of 24%, and three several-fold, mostly as the defect began in another form. At the full cutoff and with opposite finite differences, 12 hops' r²SCAN prefactors moved by 0.08 of a decade (root mean square; 20%), but the harmonic approximation itself wasn't tested. Converged again in cells eight times as large, in r²SCAN at the lower cutoff, 61 barriers moved by 0.10 eV (root mean square; 12% of their mean), and most where the defect rearranges the film widely. Nine more had saddles whose filled level lay over r²SCAN's conduction edge or within 0.3 eV of it, and at least four of those ionised. Even with their electrons kept at the defect, the nine fell by 25% on average (17% in HSE06 at those structures), and two by over 75%. ", "lab_check": "Nothing that this method gives for defects in this film has been checked against measurements. Against six measured amorphous oxides with Sn or Mg, HSE06's gaps were on average 31% too narrow, and HISS's and DD-PBE0's 12 and 15% off (root mean squares). What follows is of the same method in oxides of In, Ga and Zn alone. We found no measured barrier or rate that is known to be this defect's, so these values are unchecked. Models of films' anneals and transistors' drift that were built on like calculations have missed their tests against measurements.", "cell": {"atoms": "In30 Hf10 Zn20 O85", "side_Å": 12.29, "film's_density_g/cm³": 7.16}, "site": "cell 3, site 78 (In3), an O that was chosen at random, apart from its cell's others, but its defect then led to a lower form of the cell, in which it needn't be a typical one", "charges": [{"charge": "+2", "start": {"vacant_O_site_in_the_perfect_film": {"its_metals_(and_how_many_O_each_has)": "In at 1.99 Å (4 O), In at 2.15 Å (6 O), In at 2.22 Å (6 O)", "Bader_charge_e": -1.27, "electron's_potential_energy_over_the_mean_at_O_eV": 0.12}}, "search": "13 relaxations at neighbouring places, 38 NEBs and 41 saddles", "hops": [{"hop": "the vacancy moves", "saddles_on_the_way": 1, "film's_change": {"furthest_move": "O by 2.80 Å", "move_over_0.5_Å": "2 O, 1 In and 3 Zn", "bonds_broken": "3 In–O and 4 Zn–O", "bonds_made": "2 In–O and 3 Zn–O"}, "saddle": {"its_unstable_mode_moves_most": "O", "moving_O's_metals": "Zn at 2.03 Å (4 O), In at 2.19 Å (5 O), Zn at 2.39 Å (5 O)", "atoms_within_3.5_Å_of_the_moving_O_xyz": "O 0.00 0.00 0.00; Zn 0.79 -0.98 -1.58; In -1.26 1.76 0.34; Zn -1.83 -1.54 0.09; In 1.36 -1.89 1.41; O -1.46 1.10 2.30; O 1.14 -2.66 -0.59; In 2.86 1.04 0.32; O -1.28 2.18 -1.81; O -0.64 -2.66 1.47; O 3.00 -0.94 0.46; O 1.46 0.56 -2.78; O -2.98 -0.67 -1.25; In -1.40 -1.02 2.99; Zn 0.49 2.21 -2.61", "imaginary_wavenumber_cm⁻¹": 151}, "end": {"metals_about_the_emptied_site": "InZn2"}, "end_over_the_start_eV": {"r²SCAN": -0.5, "HSE06": -0.57, "DD-PBE0": -0.56, "HISS": -0.46, "HSE06, relaxed": -0.71}, "barrier's_range_across_methods": {"eV": 0.45, "percent_of_their_mean": 49}, "zero-point_change_eV": -0.09, "rates": {"100 °C": {"prefactor_THz": 530.0, "log10_of_the_rate_per_second": {"r²SCAN": 4.6, "HSE06": 3.2, "DD-PBE0": 2.9, "HISS": -1.4, "HSE06, relaxed": 3.4}, "range_in_decades": 6.0}, "250 °C": {"prefactor_THz": 390.0, "log10_of_the_rate_per_second": {"r²SCAN": 7.4, "HSE06": 6.3, "DD-PBE0": 6.2, "HISS": 3.1, "HSE06, relaxed": 6.5}, "range_in_decades": 4.3}, "400 °C": {"prefactor_THz": 350.0, "log10_of_the_rate_per_second": {"r²SCAN": 8.9, "HSE06": 8.1, "DD-PBE0": 8.0, "HISS": 5.6, "HSE06, relaxed": 8.3}, "range_in_decades": 3.3}}}, {"hop": "the vacancy moves", "saddles_on_the_way": 1, "film's_change": {"furthest_move": "O by 3.94 Å", "move_over_0.5_Å": "5 O, 2 In and 3 Zn", "bonds_broken": "6 In–O, 1 Hf–O and 6 Zn–O", "bonds_made": "5 In–O and 6 Zn–O"}, "saddle": {"its_unstable_mode_moves_most": "O", "moving_O's_metals": "In at 2.06 Å (4 O), Zn at 2.06 Å (5 O), Zn at 2.28 Å (4 O), In at 2.38 Å (6 O)", "atoms_within_3.5_Å_of_the_moving_O_xyz": "O 0.00 0.00 0.00; In 1.70 0.00 1.16; Zn -0.41 1.06 -1.71; Zn -0.56 -2.16 -0.46; In -2.09 0.43 1.05; O -1.67 -1.71 1.11; O -2.35 1.03 -1.17; O -0.01 2.92 -1.05; O 0.49 0.09 -3.17; O 2.01 -1.99 1.69", "imaginary_wavenumber_cm⁻¹": 54}, "end": {"metals_about_the_emptied_site": "InHfZn"}, "end_over_the_start_eV": {"r²SCAN": -1.12, "HSE06": -1.14, "DD-PBE0": -1.13, "HISS": -0.99, "HSE06, relaxed": -1.15}, "barrier_eV": {"r²SCAN": 0.82, "HSE06": 0.85, "HISS": 1.14, "HSE06, relaxed": 0.82}, "barrier's_range_across_methods": {"eV": 0.32, "percent_of_their_mean": 35}, "zero-point_change_eV": -0.06, "rates": {"100 °C": {"prefactor_THz": 930.0, "log10_of_the_rate_per_second": {"r²SCAN": 3.9, "HSE06": 3.5, "DD-PBE0": 3.2, "HISS": -0.4, "HSE06, relaxed": 3.9}, "range_in_decades": 4.3}, "250 °C": {"prefactor_THz": 840.0, "log10_of_the_rate_per_second": {"r²SCAN": 7.0, "HSE06": 6.8, "DD-PBE0": 6.6, "HISS": 3.9, "HSE06, relaxed": 7.0}, "range_in_decades": 3.1}, "400 °C": {"prefactor_THz": 810.0, "log10_of_the_rate_per_second": {"r²SCAN": 8.8, "HSE06": 8.6, "DD-PBE0": 8.4, "HISS": 6.4, "HSE06, relaxed": 8.8}, "range_in_decades": 2.4}}}, {"hop": "the vacancy moves", "saddles_on_the_way": 1, "film's_change": {"furthest_move": "O by 2.66 Å", "move_over_0.5_Å": "5 O, 3 Zn and 2 In", "bonds_broken": "5 In–O and 2 Zn–O", "bonds_made": "4 In–O and 4 Zn–O"}, "saddle": {"its_unstable_mode_moves_most": "O", "moving_O's_metals": "Zn at 1.83 Å (4 O), In at 2.02 Å (5 O), Zn at 2.11 Å (5 O)", "atoms_within_3.5_Å_of_the_moving_O_xyz": "O 0.00 0.00 0.00; Zn 0.61 -0.14 1.71; In 0.51 0.43 -1.90; Zn -1.95 0.73 -0.31; O -1.70 -0.50 -1.85; O 0.48 2.53 -1.34; O -1.64 2.16 1.12; In 0.44 2.96 0.76; O 1.81 1.52 2.02; O -2.74 -0.44 1.41; O -0.06 -2.10 2.46; O 3.41 -0.06 0.37; O -0.35 0.44 3.39", "imaginary_wavenumber_cm⁻¹": 57}, "end": {"metals_about_the_emptied_site": "In2Zn"}, "end_over_the_start_eV": {"r²SCAN": -1.7, "HSE06": -1.7, "DD-PBE0": -1.69, "HISS": -1.42, "HSE06, relaxed": -1.72}, "barrier_eV": {"r²SCAN": 0.88, "HSE06": 0.88, "DD-PBE0": 0.9, "HISS": 1.14}, "barrier's_range_across_methods": {"eV": 0.28, "percent_of_their_mean": 30}, "zero-point_change_eV": -0.04, "rates": {"100 °C": {"prefactor_THz": 21.0, "log10_of_the_rate_per_second": {"r²SCAN": 1.4, "HSE06": 1.5, "HISS": -2.1, "HSE06, relaxed": 1.7}, "range_in_decades": 3.8}, "250 °C": {"prefactor_THz": 18.0, "log10_of_the_rate_per_second": {"r²SCAN": 4.7, "HSE06": 4.8, "DD-PBE0": 4.6, "HISS": 2.2, "HSE06, relaxed": 4.9}, "range_in_decades": 2.7}, "400 °C": {"prefactor_THz": 16.0, "log10_of_the_rate_per_second": {"r²SCAN": 6.6, "HSE06": 6.6, "DD-PBE0": 6.5, "HISS": 4.7, "HSE06, relaxed": 6.8}, "range_in_decades": 2.1}}}]}, {"charge": "0", "start": {"vacant_O_site_in_the_perfect_film": {"its_metals_(and_how_many_O_each_has)": "In at 1.99 Å (4 O), In at 2.15 Å (6 O), In at 2.22 Å (6 O)", "Bader_charge_e": -1.27, "electron's_potential_energy_over_the_mean_at_O_eV": 0.12}, "trapped_electrons": {"of_the_highest_filled_level": "In with 4 O has 18% (and gains 0.51 e), In with 4 O has 15% (and gains 0.54 e)", "closest_of_those_metals": "In–In at 2.87 Å, against 3.77 in the perfect film"}}, "search": "14 relaxations at neighbouring places, 15 NEBs and 17 saddles", "ionising": "It can give electrons to the conduction band. In r²SCAN the lowest such way found has its top 0.53 eV over the start. That is only an upper bound, and has no rate, since the band lies well over its true edge at this k-point. That way is lower than any hop that was found at this charge, so in r²SCAN it would probably ionise first.", "hops": [{"hop": "the vacancy moves", "saddles_on_the_way": 3, "film's_change": {"furthest_move": "O by 3.19 Å", "move_over_0.5_Å": "4 O, 1 Zn and 1 In", "bonds_broken": "4 In–O, 1 Hf–O and 2 Zn–O", "bonds_made": "3 In–O and 1 Zn–O"}, "saddle": {"its_unstable_mode_moves_most": "O", "moving_O's_metals": "Zn at 1.97 Å (3 O), In at 2.06 Å (5 O), In at 2.31 Å (4 O)", "atoms_within_3.5_Å_of_the_moving_O_xyz": "O 0.00 0.00 0.00; Zn 0.41 1.50 1.22; In -1.34 -0.07 -1.56; In 2.13 -0.41 -0.80; O 0.05 0.27 2.71; O -0.73 -2.13 -1.87; O -1.36 2.26 -1.57; O 0.91 3.03 0.35; Hf -2.03 0.15 2.51; O 0.41 -2.88 1.58; Zn 0.92 -1.53 3.00", "imaginary_wavenumber_cm⁻¹": 197}, "end": {"trapped_electrons": {"of_the_highest_filled_level": "In with 4 O has 34% (and gains 1.06 e), Hf with 5 O has 7% (and gains 0.10 e)", "closest_of_those_metals": "In–Hf at 3.53 Å, against 3.79 in the perfect film"}, "metals_about_the_emptied_site": "In2Hf"}, "end_over_the_start_eV": {"r²SCAN": 1.73, "HSE06": 1.74, "DD-PBE0": 1.73, "HISS": 1.73, "HSE06, relaxed": 1.73}, "barrier_eV": {"r²SCAN": 3.02, "HSE06": 3.19, "DD-PBE0": 3.24, "HISS": 3.52, "HSE06, relaxed": 3.19}, "barrier's_range_across_methods": {"eV": 0.5, "percent_of_their_mean": 16}, "zero-point_change_eV": 0.0, "rates": {"100 °C": {"prefactor_THz": 15.0, "log10_of_the_rate_per_second": {"DD-PBE0": -30.6, "HISS": -34.4}, "range_in_decades": 3.8}, "250 °C": {"prefactor_THz": 17.0, "log10_of_the_rate_per_second": {"DD-PBE0": -18.0, "HISS": -20.7}, "range_in_decades": 2.7}, "400 °C": {"prefactor_THz": 17.0, "log10_of_the_rate_per_second": {"DD-PBE0": -11.0, "HISS": -13.1}, "range_in_decades": 2.1}}, "notes": ["At the saddle, in r²SCAN, HSE06 and relaxed HSE06, the highest filled level lies over the conduction edge or within 0.3 eV of it, so in a larger cell the band may take its electrons."]}], "notes": ["The search went on past any minimum in which its electrons stayed on the same two metals, or in the same lone pair of a Sn, Sb or Ge, and counted that as its own site."]}], "note_on_the_runs": "A run of rough relaxations has up to four, with the time of all and the steps of the longest.", "run_times": ["rough r²SCAN relaxations of a search, in our DFT code, 8 runs (144 atoms): 265 to 1,402 s each on 4 vCPUs (AMD EPYC, Intel Xeon).", "rough r²SCAN bands, with their saddles and descents, in our DFT code, 53 runs (144 atoms): 203 to 8,630 s each on 4 vCPUs (AMD EPYC, Intel Xeon).", "r²SCAN saddle search and single point, in our DFT code, 5 runs (144 atoms): 363 to 1,952 s each on 8 vCPUs (Intel Xeon).", "single points in HSE06, DD-PBE0, HISS, with the search for lower states, in our DFT code, 8 runs (144 atoms): 45 to 156 s each on one H100.", "HSE06 saddle search and single point, in our DFT code, 4 runs (144 atoms): 30 to 38 s each on one H100.", "r²SCAN relaxation and single point, in our DFT code, 4 runs (144 atoms): 513 to 905 s each on 8 vCPUs (Intel Xeon).", "HSE06 relaxation and single point, in our DFT code, 4 runs (144 atoms): 23 to 28 s each on one H100.", "the whole cell's rough r²SCAN force constants, by finite differences, in our DFT code, 6 runs (144 atoms): 147 to 170 s each on one H100."]}